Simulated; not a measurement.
{"formula": "Sc2P3N7", "space_group": "P-42_1m", "property": "Bader charges", "method": {"name": "r²SCAN, with Bader's analysis of the density", "program": "our DFT code", "known_error": "In our tests on over 100 crystals, our DFT code's and VASP's mean charges of an element differed by 0.01 e in the median, and by about 0.3 e at most, in perchlorates, where our DFT code's match a calculation with all the electrons."}, "notes": ["Sites are numbered by element in the order of the structure's list, and are given only where an element's atoms differ by 0.05 e or more.", "A Bader charge is not an oxidation state: in a salt it's usually smaller, and in an alloy it also counts how the atoms share the space.", "Our own script averages the atoms' charges, and gives any maximum of the density on a bond between two like atoms of a non-metal or metalloid to those atoms.", "The remaining notes are on the crystal's structure and ground state.", "The gap in r²SCAN is typically 20 to 30% too narrow, by our tests."], "values": {"mean_charges_e": {"Sc": 2.04, "P": 3.62, "N": -2.13}, "charges_of_unlike_sites_e": {"P1": 3.66, "P2": 3.59, "N1": -2.19, "N2": -2.03, "N3": -2.17}, "mean_basin_volumes_Å3": {"Sc": 9.2, "P": 3.3, "N": 13.8}}, "structure": {"cell": {"a": 7.218, "c": 4.793}, "sites": [["Sc", "4e", 0.1567, 0.6567, 0.4794], ["P", "2a", 0, 0, 0], ["P", "4e", 0.3562, 0.8562, 0.0384], ["N", "2c", 0, 0.5, 0.8105], ["N", "4e", 0.359, 0.859, 0.7095], ["N", "8f", 0.0901, 0.1597, 0.801]], "relaxed_in": "r²SCAN", "starting_structure": "a guess, made by putting other elements into another crystal's structure, and relaxing or resizing it with learned potentials"}, "ground_state": {"method": "r²SCAN", "program": "our DFT code", "energy_above_hull_meV_per_atom": 0, "magnetic_order": "none"}, "run_times": {"this_property": ["Our DFT code, r²SCAN single point with Bader charges (24 atoms, 144 k-points): 40 s on 4 vCPUs (AMD EPYC)."]}}